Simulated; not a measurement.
{"series": "Guests on sites of As at the antiphase boundary on (1 1 0) in zinc-blende InAs", "what_changes": "the guest", "about": "These values are gathered from the members' own records, and the series may have further members that aren't given here. A pair of members is compared in the methods that have both. The methods disagree on it if two put it in opposite orders, each by more than any stated margin, and it's otherwise too close to tell if one is within that margin. Signs are counted likewise. A percentage is null where the mean size is within the margin. Agreement between methods doesn't show that they're right.", "quantities": [{"quantity": "the segregation energy on the site nearest the fault's middle, in eV", "methods_and_checks": ["Each energy is against a site far from the fault, and is negative where the fault binds the guest. r²SCAN relaxed a member in our DFT code, with plane waves and PAW, and any other functional is a single point on that structure, scaled to its own volume but for HSE06 and TASK. No segregation energy has been checked against a measurement."], "members": [{"member": "a vacancy of As, at a charge of +1", "note": "The two farthest sites differ by 0.029 eV, or 4% of the largest energy near the fault, so the reference is that uncertain.", "r2SCAN": -0.717, "HSE06": -0.727, "PBEsol": -0.587}, {"member": "C on a site of As, at a charge of −1", "note": "The two farthest sites differ by 0.027 eV, or 44% of the largest energy near the fault, so the reference is that uncertain.", "r2SCAN": -0.039, "HSE06": -0.057, "PBEsol": -0.088}, {"member": "N on a site of As, neutral", "note": "The two farthest sites differ by 0.044 eV, or 17% of the largest energy near the fault, so the reference is that uncertain.", "r2SCAN": 0.253, "HSE06": 0.215, "PBEsol": 0.191}, {"member": "O on a site of As, at a charge of +1", "note": "In HSE06 our DFT code warned of uneven_filling. The two farthest sites differ by 0.043 eV, or 16% of the largest energy near the fault, so the reference is that uncertain. At some sites the cell has almost no gap, so a level is partly filled, and the guest needn't have the cell's charge. The guest made whole atomic planes slide, by up to 0.26 Å, which a lone guest couldn't do, so its energy there may be too low.", "r2SCAN": 0.14, "HSE06": 0.368, "PBEsol": 0.156}, {"member": "Si on a site of As, at a charge of −1", "r2SCAN": -0.462, "HSE06": -0.452, "PBEsol": -0.416}, {"member": "P on a site of As, neutral", "r2SCAN": 0.012, "HSE06": 0.013, "PBEsol": 0.005}, {"member": "S on a site of As, at a charge of +1", "note": "The two farthest sites differ by 0.027 eV, or 5% of the largest energy near the fault, so the reference is that uncertain.", "r2SCAN": 0.516, "HSE06": 0.501, "PBEsol": 0.463}, {"member": "Ge on a site of As, at a charge of −1", "note": "The two farthest sites differ by 0.029 eV, or 8% of the largest energy near the fault, so the reference is that uncertain.", "r2SCAN": -0.384, "HSE06": -0.383, "PBEsol": -0.342}, {"member": "Se on a site of As, at a charge of +1", "r2SCAN": 0.456, "HSE06": 0.448, "PBEsol": 0.414}, {"member": "Sn on a site of As, at a charge of −1", "note": "The two farthest sites differ by 0.060 eV, or 11% of the largest energy near the fault, so the reference is that uncertain.", "r2SCAN": -0.561, "HSE06": -0.544, "PBEsol": -0.475}, {"member": "Sb on a site of As, neutral", "note": "The two farthest sites differ by 0.027 eV, or 14% of the largest energy near the fault, so the reference is that uncertain.", "r2SCAN": -0.199, "HSE06": -0.183, "PBEsol": -0.159}, {"member": "Te on a site of As, at a charge of +1", "r2SCAN": 0.245, "HSE06": 0.252, "PBEsol": 0.238, "r2SCAN in VASP": 0.242}, {"member": "Bi on a site of As, neutral", "note": "The two farthest sites differ by 0.042 eV, or 15% of the largest energy near the fault, so the reference is that uncertain.", "r2SCAN": -0.272, "HSE06": -0.242, "PBEsol": -0.215}], "agreement": {"margin": 0.01, "all methods": {"on_each_member's_sign": {"agree": 12, "disagree": 0, "too_close_to_tell": 1}, "on_each_pair's_order": {"agree": 75, "disagree": 2, "too_close_to_tell": 1}}, "HSE06 against r2SCAN": {"on_each_member's_sign": {"agree": 13, "disagree": 0}, "on_each_pair's_order": {"agree": 75, "disagree": 2, "too_close_to_tell": 1}, "mean_difference": 0.017, "mean_absolute_difference_as_percent_of_the_mean_size": 9.4, "mean_absolute_difference_in_changes_between_members_as_percent_of_their_mean_size": 11.4}, "PBEsol against r2SCAN": {"on_each_member's_sign": {"agree": 12, "disagree": 0, "too_close_to_tell": 1}, "on_each_pair's_order": {"agree": 77, "disagree": 0, "too_close_to_tell": 1}, "mean_difference": 0.0152, "mean_absolute_difference_as_percent_of_the_mean_size": 15.0, "mean_absolute_difference_in_changes_between_members_as_percent_of_their_mean_size": 14.7}}}, {"quantity": "the segregation energy on the next site, 3.3 Å from the fault's middle, in eV", "methods_and_checks": ["Each energy is against a site far from the fault, and is negative where the fault binds the guest. r²SCAN relaxed a member in our DFT code, with plane waves and PAW, and any other functional is a single point on that structure, scaled to its own volume but for HSE06 and TASK. No segregation energy has been checked against a measurement."], "members": [{"member": "a vacancy of As, at a charge of +1", "note": "The two farthest sites differ by 0.029 eV, or 4% of the largest energy near the fault, so the reference is that uncertain.", "r2SCAN": -0.231, "HSE06": -0.227, "PBEsol": -0.219}, {"member": "C on a site of As, at a charge of −1", "note": "The two farthest sites differ by 0.027 eV, or 44% of the largest energy near the fault, so the reference is that uncertain.", "r2SCAN": -0.061, "HSE06": -0.065, "PBEsol": -0.057}, {"member": "N on a site of As, neutral", "note": "The two farthest sites differ by 0.044 eV, or 17% of the largest energy near the fault, so the reference is that uncertain.", "r2SCAN": -0.173, "HSE06": -0.18, "PBEsol": -0.158}, {"member": "O on a site of As, at a charge of +1", "note": "In HSE06 our DFT code warned of uneven_filling. The two farthest sites differ by 0.043 eV, or 16% of the largest energy near the fault, so the reference is that uncertain. At some sites the cell has almost no gap, so a level is partly filled, and the guest needn't have the cell's charge. The guest made whole atomic planes slide, by up to 0.26 Å, which a lone guest couldn't do, so its energy there may be too low.", "r2SCAN": -0.265, "HSE06": -0.273, "PBEsol": -0.243}, {"member": "Si on a site of As, at a charge of −1", "r2SCAN": 0.039, "HSE06": 0.04, "PBEsol": 0.031}, {"member": "P on a site of As, neutral", "r2SCAN": -0.015, "HSE06": -0.017, "PBEsol": -0.014}, {"member": "S on a site of As, at a charge of +1", "note": "The two farthest sites differ by 0.027 eV, or 5% of the largest energy near the fault, so the reference is that uncertain.", "r2SCAN": -0.073, "HSE06": -0.075, "PBEsol": -0.067}, {"member": "Ge on a site of As, at a charge of −1", "note": "The two farthest sites differ by 0.029 eV, or 8% of the largest energy near the fault, so the reference is that uncertain.", "r2SCAN": 0.039, "HSE06": 0.042, "PBEsol": 0.031}, {"member": "Se on a site of As, at a charge of +1", "r2SCAN": -0.044, "HSE06": -0.044, "PBEsol": -0.04}, {"member": "Sn on a site of As, at a charge of −1", "note": "The two farthest sites differ by 0.060 eV, or 11% of the largest energy near the fault, so the reference is that uncertain.", "r2SCAN": 0.059, "HSE06": 0.063, "PBEsol": 0.047}, {"member": "Sb on a site of As, neutral", "note": "The two farthest sites differ by 0.027 eV, or 14% of the largest energy near the fault, so the reference is that uncertain.", "r2SCAN": 0.035, "HSE06": 0.036, "PBEsol": 0.03}, {"member": "Te on a site of As, at a charge of +1", "r2SCAN": 0.0, "HSE06": 0.0, "PBEsol": -0.001, "r2SCAN in VASP": 0.001}, {"member": "Bi on a site of As, neutral", "note": "The two farthest sites differ by 0.042 eV, or 15% of the largest energy near the fault, so the reference is that uncertain.", "r2SCAN": 0.035, "HSE06": 0.037, "PBEsol": 0.029}], "agreement": {"margin": 0.01, "all methods": {"on_each_member's_sign": {"agree": 12, "disagree": 0, "too_close_to_tell": 1}, "on_each_pair's_order": {"agree": 71, "disagree": 0, "too_close_to_tell": 7}}, "HSE06 against r2SCAN": {"on_each_member's_sign": {"agree": 12, "disagree": 0, "too_close_to_tell": 1}, "on_each_pair's_order": {"agree": 71, "disagree": 0, "too_close_to_tell": 7}, "mean_difference": -0.000615, "mean_absolute_difference_as_percent_of_the_mean_size": 3.6, "mean_absolute_difference_in_changes_between_members_as_percent_of_their_mean_size": 3.7}, "PBEsol against r2SCAN": {"on_each_member's_sign": {"agree": 12, "disagree": 0, "too_close_to_tell": 1}, "on_each_pair's_order": {"agree": 71, "disagree": 0, "too_close_to_tell": 7}, "mean_difference": 0.00185, "mean_absolute_difference_as_percent_of_the_mean_size": 9.7, "mean_absolute_difference_in_changes_between_members_as_percent_of_their_mean_size": 9.7}}}]}